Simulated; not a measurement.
{"formula": "In5GaS6", "space_group": "P2_1/m", "property": "effective masses", "method": {"name": "r²SCAN without spin–orbit coupling or phonons, as the bare bands' conductivity masses, averaged over each edge's carriers at 300 K", "program": "The DFT code and BoltzTraP2 26.3.1", "known_error": "In our tests against HSE06 with spin–orbit coupling, r²SCAN's mean masses were 8% off for the electrons of 12 semiconductors and 13% off for the holes of nine, which were mostly too light."}, "notes": ["A carrier's mass is the harmonic mean over directions.", "The distance to the next band is the least at one k-point, among the states within 0.1 eV of the edge.", "Coordinates of k are in the reciprocal axes of the conventional cell.", "The remaining notes are on the crystal's structure and ground state.", "The gap in r²SCAN is typically 20 to 30% too narrow, by our tests."], "structure": {"cell": {"a": 8.831, "b": 3.923, "c": 17.421, "beta": 93.78}, "sites": [["In", "2e", 0.0364, 0.25, 0.1251], ["In", "2e", 0.1116, 0.25, 0.6182], ["In", "2e", 0.3124, 0.25, 0.5005], ["In", "2e", 0.657, 0.25, 0.9514], ["In", "2e", 0.7582, 0.25, 0.1863], ["Ga", "2e", 0.3311, 0.25, 0.2907], ["S", "2e", 0.0588, 0.25, 0.3646], ["S", "2e", 0.1649, 0.25, 1.0007], ["S", "2e", 0.3124, 0.25, 0.7326], ["S", "2e", 0.5342, 0.25, 0.087], ["S", "2e", 0.5965, 0.25, 0.5762], ["S", "2e", 0.7945, 0.25, 0.8212]], "relaxed_in": "r²SCAN", "starting_structure": "a guess, made by putting other elements into another crystal's structure, and relaxing or resizing it with learned potentials"}, "values": {"electron_mass_mₑ": 0.38, "electron_masses_by_direction_mₑ": {"along b": 0.28, "at 6° from c": 0.35, "at 6° from the normal to the bc plane": 0.67}, "electron_density_of_states_mass_mₑ": 0.6, "effective_density_of_conduction_states_at_300_K_per_cm3": 1.2e+19, "conduction_bottom_at": "near k = (0.33, 0, 0.16)", "distance_to_the_next_conduction_band_eV": 0.18, "hole_mass_mₑ": 0.62, "hole_masses_by_direction_mₑ": {"at 2° from [101]": 0.38, "along b": 0.51, "at 26° from a": 5.2}, "hole_density_of_states_mass_mₑ": 0.92, "effective_density_of_valence_states_at_300_K_per_cm3": 2.2e+19, "valence_top_at": "zone-boundary point k = (0, 0, 0.5)", "distance_to_the_next_valence_band_eV": 0.25}, "ground_state": {"method": "r²SCAN", "program": "dft", "energy_above_hull_meV_per_atom": 79, "magnetic_order": "none"}, "run_times": {"this_property": ["r²SCAN single point with band energies, 6 runs (24 atoms, 16 k-points): from 12 s (bands at 30 k-points) to 77 s (bands at 320 k-points) on 16 vCPUs (AMD EPYC), summing to 4.0 min.", "BoltzTraP2, band interpolation and Boltzmann transport (24 atoms, 5 bands, 579 irreducible k-points): 17 s on 4 vCPUs (AMD EPYC).", "Together these used 65 vCPU-minutes."]}}